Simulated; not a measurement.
{"formula": "K2B2S5", "space_group": "Pnma", "property": "orbital make-up of the electronic states", "method": {"name": "r²SCAN+rVV10, with Löwdin's projections of the states", "program": "our DFT code", "known_error": "In our tests on 61 crystals, our DFT code and VASP agreed within 0.05 eV on a centre and 1 point on a share nine times in ten, but another choice of orbitals often changes a share by 10 to 60% of itself, and typically moves a centre by 0.1 eV, or by 0.3 for an early metal's d and 0.7 for a metal's p."}, "notes": ["Our DFT code projects the states on free atoms' orbitals, made orthogonal by Löwdin's method, and our own script averages over energy, so counts and shares are approximate.", "A shell's centre is the mean energy of the middle 80% of its filled states, over all its element's atoms, and its marks are the means around their 10% and 90% points. Its count includes its share of the bonds, so a formally empty shell has one too.", "Energies are from the valence-band top, and states are counted down to −17 eV. A shell may have gaps between its marks, so its centre is a mean and needn't be a level. Weight in a distant band can pull a mark far out, and the centre too.", "The shares of the highest filled and the lowest empty state are means over any states that are degenerate with them. Those within 0.3 eV can differ, since a flatter band nearby can outweigh that state.", "The rest of the states lies in shells that aren't named, such as most elements' outer s, or in no orbital, as between the atoms. Most metals' empty p shells aren't projected on, so their neighbours' counts and shares take in part of that weight.", "The remaining notes are on the crystal's structure and ground state.", "The gap in r²SCAN+rVV10 is typically 20 to 30% too narrow, by our tests."], "values": {"filled_shells": {"K 3p": {"electrons_per_atom": 6.0, "centre_eV": -12.76, "lower_mark_eV": -13.0, "upper_mark_eV": -12.5}, "B 2p": {"electrons_per_atom": 2.3, "centre_eV": null, "lower_mark_eV": null, "upper_mark_eV": -2.0}, "S 3p": {"electrons_per_atom": 4.5, "centre_eV": -2.49, "lower_mark_eV": -6.3, "upper_mark_eV": -0.3}}, "shares_within_0.3_eV_of_the_valence_band_top_percent": {"S 3p": 97, "B 2p": 1, "the rest": 3}, "shares_within_0.3_eV_of_the_conduction_band_bottom_percent": {"S 3p": 74, "B 2p": 5, "the rest": 21}, "shares_of_the_highest_filled_state_percent": {"S 3p": 97, "the rest": 3}, "shares_of_the_lowest_empty_state_percent": {"S 3p": 72, "B 2p": 5, "the rest": 23}}, "structure": {"cell": {"a": 12.921, "b": 8.085, "c": 8.423}, "sites": [["K", "8d", 0.1701, 0.0073, 0.0559], ["B", "4c", 0.0001, 0.25, 0.3092], ["B", "4c", 0.1035, 0.25, 0.6131], ["S", "4c", 0.1301, 0.25, 0.3983], ["S", "4c", 0.2011, 0.25, 0.759], ["S", "4c", 0.3927, 0.25, 0.0506], ["S", "4c", 0.4675, 0.25, 0.8301], ["S", "4c", 0.4777, 0.25, 0.3965]], "relaxed_in": "r²SCAN+rVV10", "starting_structure": "a guess, made by putting other elements into another crystal's structure, and relaxing or resizing it with learned potentials"}, "ground_state": {"method": "r²SCAN+rVV10", "program": "our DFT code", "energy_above_hull_meV_per_atom": 9, "magnetic_order": "none"}, "notes_on_the_results": {"notes": ["Part of B 2p lies far down, among the s bands, which pull its lower mark down to −13.2 eV, and can pull its centre too, which comes out at −5.97 eV, so neither is given as a value.", "The highest energy at which K 3p holds most of the states is −12.51 eV, and the next band begins 0.45 eV above that.", "The remaining notes are on the crystal's structure and ground state.", "An estimate puts this formula's other structure higher. It rests on a stored DFT result in our DFT code's r²SCAN, shifted by a fit to the scale of our DFT code's r²SCAN+rVV10. Only the shift depends on a structure that a learned potential relaxed."]}, "run_times": {"this_property": ["Our DFT code, r²SCAN+rVV10 single point with density of states (36 atoms, 3×3×3 k-mesh, 245-point k-mesh for the density of states): 2.1 min on 16 vCPUs (Intel Xeon)."]}}